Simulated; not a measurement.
{"material": "P4/mmm MnIr(110) on F-43m BN(110)", "family": "metals on semiconductors and insulators", "design": {"substrate": "BN F-43m", "film": "MnIr", "fit": 1}, "method": "One abrupt interface between two stoichiometric slabs in vacuum, at 0 K, with the film strained to the substrate. Indices are on the axes of each space group's standard setting. Each crystal was relaxed beforehand in r²SCAN+rVV10 in VASP. The learned potential PET-MAD ranked its faces and endings, and with D3 chose the arrangement, and but for magnetic metals and some other magnets set the film's thinning and inner displacements and each slab's far face, which DFT holds as they are. r²SCAN+rVV10 in our DFT code (PAW, 480 eV, dipole correction) relaxed up to 6 Å on each side of the interface, and the same atoms of each slab alone, for up to three pairs of endings. The values are those of the pair with the highest work of separation less the cost of its two cuts, which is the potential's less what the bare slabs gain in DFT. Band edges are those of the unstrained bulk crystals in HSE06, plus any spin–orbit shift from r²SCAN in VASP, lined up by the atoms' potentials in each slab's middle, and followed to the interface along any field there.", "check_against_measurements": {"summary": "The barriers were compared with published measurements on 249 pairs, whatever face was measured and with a pair's two barriers related by its measured gap, and were 0.45 eV off for electrons and 0.53 for holes (root mean square), with the largest misses on wide gaps. Their differences between two substrates under one metal beat predicting none, though for electrons only narrowly without the gaps of over 5 eV, but those between two metals on one substrate didn't: they were 0.44 eV off against 0.38, though 70% of those measured at 0.2 eV or more had the right sign. The works were compared with those of 62 pairs, mostly from liquid drops on ceramics or glass and then raised by 28% (the median by which the solid metals' calculated surface energies exceed their liquids' measured surface tensions), and were 0.76 J/m² too high on average, most of all on nitrides, SiC and diamond, and their differences were worse than predicting none (1.04 against 0.54 J/m²). The dipole is unchecked. Where two metals' barriers were calculated to differ by 0.65 eV or more, the measured difference was typically a third of that, so a ranking of metals is the calculation's, and may not hold in real contacts. The 25 electron barriers that were calculated at 0.6 eV or less, with 1.5 eV or more for holes, were 0.5 eV too low on average. About a fifth of the library was added after this comparison: most of its magnets, ordered alloys and semimetals, every crystal of over 24 atoms, and those with Pr, Nd or a noble gas. Eleven electron barriers with those metals, seven of them Cr's, were then 0.77 eV off, or 0.43 without Cr on BN, which was 2.2 eV too low. Three more were stopped unfinished.", "properties": {"electron barrier": {"bar": "missed, with an error in a change of substrate of 0.63 eV, against a bar of 0.40 and 1.31 for predicting no change", "least_change_taken_as_resolved": "0.65 eV"}, "hole barrier": {"bar": "missed, with an error in a change of substrate of 0.80 eV, against a bar of 0.40 and 1.71 for predicting no change", "least_change_taken_as_resolved": "0.8 eV"}}, "failed": {"a barrier's change between two metals on one substrate": "an error of 0.44 eV, against a bar of 0.40 and 0.38 for predicting no change", "work of separation": "an error in a change of 1.04 J/m², against a bar of 0.45 and 0.54 for predicting no change"}}, "known_limit": "Against measurements of liquid metals on crystals with a gap, this method's works of separation did worse than predicting no change. They are those of ideal, clean faces, and can be many times the measured ones, above all on diamond, SiC and nitrides. Our DFT code often warns that a k-mesh, which is shifted off Γ, lacks the crystal's symmetry. For 107 bulk crystals with that warning, the HSE06 gaps were within 0.1 eV of VASP's. Its effect on the slabs is untested.", "warnings": ["r²SCAN often makes a magnetic metal's moments too large, as it may MnIr's.", "Nothing tests how far the two crystals would react in time, or whether this interface could be grown. Other faces, endings or oxygen contents can give very different values."], "substrate": {"formula": "BN", "space_group": "F-43m", "lattice_lengths_A": [3.611, 3.611, 3.611], "face": "(110)", "cells_in_the_ending": 1, "outer_planes_before_relaxing": "BN, BN at 1.3 Å, BN at 2.6 Å", "on_the_relaxed_bare_face": "each element's outermost atom lies at a depth of 0.0 Å for N and 0.2 Å for B", "hse06_gap_eV": 5.79, "r2scan_rvv10_gap_without_spin_orbit_coupling_eV": 4.96, "spin_orbit_coupling_included": false, "bare_ionisation_energy_eV": 7.97, "bare_electron_affinity_eV": 2.17}, "film": {"formula": "MnIr", "space_group": "P4/mmm", "lattice_lengths_A": [2.728, 2.728, 3.598], "face": "(110)", "cells_in_the_ending": 1, "outer_planes_before_relaxing": "MnIr, MnIr at 1.9 Å", "on_the_relaxed_bare_face": "each element's outermost atom lies at a depth of 0.0 Å for Mn and 0.1 Å for Ir", "note": "The lattice lengths are the unstrained crystal's, and the bare levels the strained film's.", "bare_work_function_eV": 4.87}, "fit": "2 cells of MnIr(110) on 3 of BN(110), with [001] along [001], in 27.7 Å² and 90 atoms; the film is strained by +0.3% and −0.8% in the plane and +0.2% along its normal", "values": {"electron_barrier_eV": 3.28, "hole_barrier_eV": 2.51, "work_of_separation_J_per_m2": 2.24, "shortest_distance_across_A": 1.93, "interface_dipole_eV": -0.58}, "standard_errors": {}, "definitions": {"electron_barrier_eV": "The substrate's conduction edge less the Fermi level.", "hole_barrier_eV": "The Fermi level less the substrate's valence edge.", "work_of_separation_J_per_m2": "The energy to part the interface into two relaxed slabs, with the film still strained.", "shortest_distance_across_A": "The shortest distance between an atom of the substrate and one of the film.", "interface_dipole_eV": "How far joining raises the film's levels against the substrate's, from where a common vacuum level puts them."}, "search": ["the learned potential PET-MAD, with D3's dispersion, relaxed 32 placings, and has a work of separation of 2.82 J/m² for this one", "BN ends, before relaxing and in one cell of its face, in BN, BN at 1.3 Å, BN at 2.6 Å", "MnIr ends, before relaxing and in one cell of its face, in MnIr, MnIr at 1.9 Å", "MnIr's (110) is (100) on the fcc-like axes that are often used for it", "the potential has no spin, and was given V in place of Mn", "in the search, magnetic MnIr kept its bulk's structure throughout"], "other_endings": [], "bonding": "shortest distance across 1.93 Å (Mn–N, the film's atom first); contacts within 1.17 times their covalent radii and 0.7 Å of both atoms' shortest: Mn–N 10.8 per nm² at 1.93–2.40 Å, Mn–B 10.8 per nm² at 2.20–2.38 Å, Ir–B 7.2 per nm² at 2.31 Å, Ir–N 7.2 per nm² at 2.45 Å", "magnetism": ["bulk MnIr is antiferromagnetic, with 3.4 µB on Mn, which came lowest from 6 collinear starts in VASP's r²SCAN before it was relaxed, by 252 meV for each magnetic atom; longer and non-collinear orders weren't tried, and the real crystal's may differ", "in our DFT code's spheres, which differ from VASP's, its magnetic atoms nearest the interface have 2.8 to 3.4 µB on Mn, against 3.9 µB on Mn at the bare face; inside the slab they have 3.4 µB on Mn", "MnIr's cells are counted as magnetic ones, and its slab's moments needn't cancel", "with spins started as in the bulk, the joined cell has 0.0 µB, and its parts 0.3"], "moments_of_the_structures_atoms_bohr_magnetons": [-0.0, 0.0, -0.0, 0.0, -0.0, 0.0, -0.0, -0.0, -0.0, 0.0, -0.0, -0.0, -0.0, 0.0, -0.0, -0.0, -0.0, 0.0, -0.0, 0.0, -0.0, 0.02, -0.0, -0.0, -0.0, 0.0, -0.0, -0.0, -0.0, -0.0, -0.0, -0.0, -0.0, -0.0, -0.0, -0.0, -0.0, -0.0, -0.0, -0.0, 0.0, -0.0, -0.02, -0.02, -0.0, 0.0, -0.0, -0.0, -0.0, 0.0, -0.0, -0.0, -0.0, 0.0, -0.0, -0.0, -0.0, 0.0, -0.0, -0.0, -0.0, 0.0, -0.0, -0.0, -0.02, 0.02, 0.06, -3.85, 3.5, 0.12, 0.01, -3.35, 3.39, -0.02, -0.12, -3.38, 2.85, 0.11, 0.07, -3.85, 3.51, 0.12, 0.02, -3.35, 3.41, -0.02, 0.0, -3.38, 3.37, 0.11], "structure": {"cell_A": [[0.0, 3.611, 0.0], [-7.659, 0.0, 0.0], [0.0, 0.0, 38.4]], "symbols": "B N B N B N B N B N B N B N B N B N B N B N B N B N B N B N B N B N B N B N B N B N B N B N B N B N B N B N B N B N B N B N B N B N Ir Mn Mn Ir Ir Mn Mn Ir Ir Mn Mn Ir Ir Mn Mn Ir Ir Mn Mn Ir Ir Mn Mn Ir", "substrate_atoms": 66, "positions_from_the_learned_potential_A": [[-5.11, 3.42, 7.27], [-3.83, 2.76, 7.05], [-3.83, 1.8, 8.28], [-5.11, 0.92, 8.29], [-5.11, 3.61, 9.62], [-3.83, 2.71, 9.6], [-3.83, 1.81, 10.87], [-5.11, 0.9, 10.87], [-5.11, 3.61, 12.15], [-3.83, 2.71, 12.15], [-3.83, 1.81, 13.42], [-5.11, 0.9, 13.42], [-5.11, 0.0, 14.7], [-3.83, 2.71, 14.7], [-3.83, 1.81, 15.98], [-5.11, 0.9, 15.98], [-5.11, 3.6, 17.22], [-3.83, 2.71, 17.25], [-3.83, 1.79, 18.52], [-5.11, 0.92, 18.51], [-5.11, 3.5, 19.58], [-3.86, 2.72, 19.75], [-2.55, 3.42, 7.27], [-1.28, 2.76, 7.05], [-1.28, 1.8, 8.28], [-2.55, 0.92, 8.29], [-2.55, 3.61, 9.62], [-1.28, 2.71, 9.6], [-1.28, 1.81, 10.87], [-2.55, 0.9, 10.87], [-2.55, 3.61, 12.15], [-1.28, 2.71, 12.15], [-1.28, 1.81, 13.42], [-2.55, 0.9, 13.42], [-2.55, 0.0, 14.7], [-1.28, 2.71, 14.7], [-1.28, 1.81, 15.98], [-2.55, 0.9, 15.98], [-2.55, 0.0, 17.24], [-1.28, 2.71, 17.25], [-1.28, 1.81, 18.54], [-2.56, 0.92, 18.53], [-2.59, 3.57, 19.77], [-1.28, 2.77, 19.74], [-0.0, 3.42, 7.27], [-6.38, 2.76, 7.05], [-6.38, 1.8, 8.28], [-0.0, 0.92, 8.29], [-7.66, 3.61, 9.62], [-6.38, 2.71, 9.6], [-6.38, 1.81, 10.87], [-7.66, 0.9, 10.87], [0.0, 3.61, 12.15], [-6.38, 2.71, 12.15], [-6.38, 1.81, 13.42], [-7.66, 0.9, 13.42], [-7.66, 0.0, 14.7], [-6.38, 2.71, 14.7], [-6.38, 1.81, 15.98], [0.0, 0.9, 15.98], [-0.0, 0.0, 17.24], [-6.38, 2.71, 17.25], [-6.38, 1.79, 18.52], [-7.65, 0.92, 18.54], [-7.63, 3.57, 19.77], [-6.35, 2.72, 19.75], [-1.28, 0.99, 31.35], [-7.02, 2.8, 31.35], [-1.28, 2.8, 29.41], [-7.02, 0.99, 29.41], [-1.28, 0.99, 27.48], [-7.02, 2.8, 27.48], [-1.28, 2.8, 25.55], [-7.02, 0.99, 25.55], [-1.28, 0.99, 23.61], [-7.02, 2.8, 23.61], [-1.28, 2.8, 21.68], [-7.02, 0.99, 21.68], [-5.11, 0.99, 31.35], [-3.19, 2.8, 31.35], [-5.11, 2.8, 29.41], [-3.19, 0.99, 29.41], [-5.11, 0.99, 27.48], [-3.19, 2.8, 27.48], [-5.11, 2.8, 25.55], [-3.19, 0.99, 25.55], [-5.11, 0.99, 23.61], [-3.19, 2.8, 23.61], [-5.11, 2.8, 21.68], [-3.19, 0.99, 21.68]], "relaxed_positions_A": [[-5.11, 3.42, 7.27], [-3.83, 2.76, 7.05], [-3.83, 1.8, 8.28], [-5.11, 0.92, 8.29], [-5.11, 3.61, 9.62], [-3.83, 2.71, 9.6], [-3.83, 1.81, 10.87], [-5.11, 0.9, 10.87], [-5.11, 3.61, 12.15], [-3.83, 2.71, 12.15], [-3.83, 1.81, 13.42], [-5.11, 0.9, 13.42], [-5.11, 0.0, 14.7], [-3.83, 2.71, 14.7], [-3.83, 1.81, 15.98], [-5.11, 0.9, 15.98], [-5.1, 3.59, 17.23], [-3.83, 2.7, 17.25], [-3.82, 1.78, 18.53], [-5.1, 0.89, 18.53], [-5.1, 3.46, 19.61], [-3.83, 2.69, 19.77], [-2.55, 3.42, 7.27], [-1.28, 2.76, 7.05], [-1.28, 1.8, 8.28], [-2.55, 0.92, 8.29], [-2.55, 3.61, 9.62], [-1.28, 2.71, 9.6], [-1.28, 1.81, 10.87], [-2.55, 0.9, 10.87], [-2.55, 3.61, 12.15], [-1.28, 2.71, 12.15], [-1.28, 1.81, 13.42], [-2.55, 0.9, 13.42], [-2.55, 0.0, 14.7], [-1.28, 2.71, 14.7], [-1.28, 1.81, 15.98], [-2.55, 0.9, 15.98], [-2.55, 0.0, 17.25], [-1.28, 2.71, 17.26], [-1.27, 1.82, 18.57], [-2.55, 0.92, 18.53], [-2.58, 3.6, 19.78], [-1.27, 2.8, 19.76], [-0.0, 3.42, 7.27], [-6.38, 2.76, 7.05], [-6.38, 1.8, 8.28], [-0.0, 0.92, 8.29], [-7.66, 3.61, 9.62], [-6.38, 2.71, 9.6], [-6.38, 1.81, 10.87], [-7.66, 0.9, 10.87], [0.0, 3.61, 12.15], [-6.38, 2.71, 12.15], [-6.38, 1.81, 13.42], [-7.66, 0.9, 13.42], [-7.66, 0.0, 14.7], [-6.38, 2.71, 14.7], [-6.38, 1.81, 15.98], [0.0, 0.9, 15.98], [-0.0, 0.0, 17.26], [-6.38, 2.71, 17.25], [-6.39, 1.78, 18.53], [-7.65, 0.92, 18.54], [-7.62, 3.6, 19.78], [-6.38, 2.69, 19.77], [-1.28, 1.27, 31.33], [-7.02, 3.08, 31.33], [-1.28, 3.08, 29.4], [-7.02, 1.27, 29.4], [-1.28, 1.27, 27.46], [-7.02, 3.08, 27.46], [-1.28, 3.08, 25.53], [-7.03, 1.28, 25.53], [-1.28, 1.24, 23.56], [-7.03, 3.09, 23.59], [-1.28, 3.02, 21.68], [-7.04, 1.24, 21.64], [-5.11, 1.27, 31.33], [-3.19, 3.08, 31.33], [-5.11, 3.08, 29.4], [-3.19, 1.27, 29.4], [-5.11, 1.27, 27.46], [-3.19, 3.08, 27.46], [-5.11, 3.08, 25.54], [-3.18, 1.28, 25.53], [-5.11, 1.26, 23.6], [-3.18, 3.09, 23.59], [-5.11, 3.05, 21.77], [-3.18, 1.24, 21.64]], "largest_force_eV_per_A": 0.076}, "run_times": ["structure search with the learned potential PET-MAD and D3 (90 atoms): 177 s on 16 vCPUs (Intel Xeon).", "r²SCAN+rVV10 potentials and edges of a bulk crystal in our DFT code (2 atoms): 5 s on 16 vCPUs (AMD EPYC).", "HSE06 band edges of a bulk crystal in our DFT code (2 atoms): 6 s on 16 vCPUs (AMD EPYC).", "r²SCAN+rVV10 relaxation of a slab in our DFT code, 4 runs (24 to 90 atoms): 42 to 609 s each on 16 vCPUs (AMD EPYC, Intel Xeon).", "r²SCAN+rVV10 single point of a slab in our DFT code, 3 runs (24 to 90 atoms): 28 to 199 s each on 16 vCPUs (AMD EPYC, Intel Xeon)."]}